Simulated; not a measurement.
{"subject": "Segregation of C to the Σ3 (112)[1-10] symmetric tilt boundary of Cu (fcc)", "series": ["Guests at the Σ3 (112)[1-10] symmetric tilt boundary of Cu (fcc), in which the guest changes", "C at the grain boundaries of Cu (fcc), in which the boundary changes", "C at the Σ3 (112)[1-10] symmetric tilt boundary of fcc metals, in which the host changes"], "method": "Plane-wave PAW r²SCAN, at a cutoff of 450 eV, with no spin–orbit coupling, zero-point energy or entropy. The periodic cell has 232 sites and one guest for every 0.63 nm² of the boundary, 8.0 Å from its images. Its size is fixed, and its second boundary, whose atoms are held, is 21.3 Å away. The learned potential PET-MAD proposed forms at the boundary from 68 starts. r²SCAN relaxed 7 of those forms, mostly the likeliest to be lowest. The perfect crystal, in a cell of 108 sites, was searched likewise. The starts had the guest both on sites and in holes, and an atom that it replaces goes to the perfect crystal. A guest beside a vacancy wasn't tried, and a large one may lie lower there. Relaxations ran to 0.015 eV/Å, looser than the program's default, on 6 k-points with a Gaussian smearing of 0.25 eV. Each energy is a single point on 21 k-points, at a smearing of 0.15 eV, with a search for lower electronic states, extrapolated to no smearing. In those the program solves a few k-points and interpolates to the rest, which isn't its default, and the search's trials take a coarser mesh. The other cells' meshes are about as dense. The other methods are such single points on r²SCAN's lowest structures, scaled to their own volume of Cu: PBEsol (390 eV, lengths × 0.9964) and RPBE (390 eV, lengths × 1.0269). Neighbours are an element's atoms up to 1.25 times as far as its nearest. A segregation energy is a form's energy less that of the guest's lowest form in the perfect crystal, so a negative one means that the boundary binds it. Whether the guest would dissolve or precipitate isn't tested.", "known_errors": "In our tests on 14 cases in metals, twice the area moved the lowest segregation energy by 0.04 eV on average (6% of the mean size, and at most 0.20 eV), and the change in the work of separation by 0.05 eV on average (5% of the mean size, and at most 0.39 eV). Harder searches on other potentials found a form over 0.05 eV lower, in the bulk or at the boundary, in none of 40 random cases, and on the faces in 1 of 40.", "lab_check": "This sort missed its lab check, of segregation energies in metals. Differences between guests' enthalpies in one metal were off by 0.43 eV, or 139% of their measured size. The median of three of our higher-energy boundaries stood for a polycrystal. Ours is the lowest site's energy at 0 K, while a measurement is made hot, and averages over many sites.", "clean_boundary": {"method": "r²SCAN", "crystal": "fcc", "sigma": 3, "disorientation_deg": 60.0, "energy_J_m2": 0.657, "excess_volume_A": 0.1, "work_of_separation_J_m2": 2.94, "roomiest_hole_radius_A": 1.91, "roomiest_hole_radius_in_the_bulk_A": 1.79, "repeat_in_coincidence_cells": 1, "found_by": "A search of 1,000 trials on interatomic potentials, ranked by the learned PET-MAD, varied the grains' slide, the boundary's number of atoms and its repeat, at the crystal's composition. r²SCAN relaxed the lowest candidates, and this is the lowest of those that ended soundly, or the simplest that ties with it."}, "in_the_perfect_crystal": [{"form": "interstitial", "r²SCAN": {"nearest_site_of_the_clean_cell_A": 1.79, "guest_to_neighbours_A": {"Cu": [1.9, 1.9, 1.91, 1.91, 1.91, 1.91]}, "guest_Voronoi_volume_A3": 6.9, "largest_move_of_the_host_A": 0.12, "guest_Bader_charge_e": -1.01}}, {"form": "off its site, with one Cu site left empty 1.6 Å away", "r²SCAN": {"site_without_the_guest": {"neighbours": "12 Cu at a mean 2.53 Å", "Voronoi_volume_A3": 11.4}, "guest_off_that_site_A": 1.55, "guest_to_neighbours_A": {"Cu": [1.89, 1.89, 1.89, 1.89, 2.04]}, "guest_Voronoi_volume_A3": 9.7, "largest_move_of_the_host_A": 0.09, "guest_Bader_charge_e": -0.89, "above_the_lowest_eV": 1.0}}], "at_the_boundary": [{"form": "interstitial, 1.2 Å from the plane", "such_places_per_nm2": 6.39, "r²SCAN": {"nearest_site_of_the_clean_cell_A": 1.84, "guest_to_neighbours_A": {"Cu": [1.98, 1.98, 1.99, 1.99, 2.0, 2.0, 2.27]}, "guest_Voronoi_volume_A3": 7.3, "largest_move_of_the_host_A": 0.16, "guest_Bader_charge_e": -1.03, "segregation_energy_eV": -0.57}}, {"form": "interstitial, 0.1 Å from the plane", "such_places_per_nm2": 6.39, "r²SCAN": {"nearest_site_of_the_clean_cell_A": 1.71, "guest_to_neighbours_A": {"Cu": [1.94, 1.95, 1.95, 1.96, 1.96, 2.0]}, "guest_Voronoi_volume_A3": 7.8, "largest_move_of_the_host_A": 0.39, "guest_Bader_charge_e": -0.97, "segregation_energy_eV": -0.37}}, {"form": "interstitial, 0.2 Å from the plane", "such_places_per_nm2": 6.39, "r²SCAN": {"nearest_site_of_the_clean_cell_A": 1.63, "guest_to_neighbours_A": {"Cu": [1.92, 1.92, 1.92, 1.92, 1.96, 2.08]}, "guest_Voronoi_volume_A3": 7.8, "largest_move_of_the_host_A": 0.38, "guest_Bader_charge_e": -0.97, "segregation_energy_eV": -0.28}}, {"form": "interstitial, 2.0 Å from the plane", "such_places_per_nm2": 6.39, "r²SCAN": {"nearest_site_of_the_clean_cell_A": 1.44, "guest_to_neighbours_A": {"Cu": [1.88, 1.91, 1.95, 1.95, 1.98, 1.98]}, "guest_Voronoi_volume_A3": 7.6, "largest_move_of_the_host_A": 0.44, "guest_Bader_charge_e": -0.97, "segregation_energy_eV": -0.21}}, {"form": "interstitial, 2.4 Å from the plane", "such_places_per_nm2": 6.39, "r²SCAN": {"nearest_site_of_the_clean_cell_A": 1.64, "guest_to_neighbours_A": {"Cu": [1.9, 1.91, 1.93, 1.93, 1.94, 1.94]}, "guest_Voronoi_volume_A3": 7.2, "largest_move_of_the_host_A": 0.27, "guest_Bader_charge_e": -1.01, "segregation_energy_eV": -0.2}}, {"form": "interstitial, 2.5 Å from the plane", "such_places_per_nm2": 6.39, "r²SCAN": {"nearest_site_of_the_clean_cell_A": 1.75, "guest_to_neighbours_A": {"Cu": [1.9, 1.9, 1.91, 1.91, 1.95, 2.01]}, "guest_Voronoi_volume_A3": 7.3, "largest_move_of_the_host_A": 0.2, "guest_Bader_charge_e": -1.0, "segregation_energy_eV": -0.18}}], "lowest_form": {"segregation_energy_eV": {"r²SCAN": -0.57, "PBEsol": -0.61, "RPBE": -0.4}, "agreement": "The methods agree on the sign. In r²SCAN, PBEsol and RPBE the boundary binds the guest. They span 0.21 eV, or 34% of the largest."}, "cohesion": {"method": "The cell is parted at the weakest cut that was found for the clean boundary (others may be as weak) by 13 Å of vacuum, with a dipole correction, and relaxed. The change in the work of separation is the guest's energy on the faces less that in its lowest form at the boundary (Rice and Wang's measure), so a positive one strengthens it and a negative one embrittles it. This is ideal brittle parting, with no plasticity, and it matters only as far as the guest gathers there. r²SCAN relaxed 3 of the potential's forms on the faces.", "lab_check": "This sort passed its lab check, of the sign of a guest's effect on cohesion in metals. Most of those measurements are loose, and the size of the change is unchecked.", "with_the_guest_in_its_lowest_form_on_or_just_under_either_face": {"form": "added, 0.2 Å beneath the outermost plane of a face", "r²SCAN": {"guest_to_neighbours_A": {"Cu": [1.87, 1.87, 1.9, 1.9, 2.17]}, "largest_move_of_the_host_A": 0.18, "guest_Bader_charge_e": -0.91, "change_in_work_function_eV": 0.15, "segregation_energy_eV": -0.76}, "change_in_work_of_separation_eV_per_guest": {"r²SCAN": -0.19, "PBEsol": -0.13, "RPBE": -0.19}, "at_this_coverage": {"r²SCAN": {"J_m2": -0.05, "percent_of_the_clean_work": -1.7}}, "agreement": "The methods agree on the sign. In r²SCAN, PBEsol and RPBE it lowers the work of separation of the boundary. They span 0.06 eV, or 32% of the largest."}, "with_the_guest_left_where_that_cut_finds_it": "the same form"}, "structure": {"about": "The lowest form at the boundary, relaxed in r²SCAN, in Å, from the guest outwards. The boundary is normal to z.", "cell": [[5.057, 6.193, 0.0], [-5.057, 6.193, 0.0], [0.0, 0.0, 42.538]], "atoms": "C 0.00 0.00 0.00; Cu -1.32 -1.00 1.08; Cu 1.32 -1.00 1.09; Cu -1.32 1.49 0.06; Cu 1.32 1.49 0.06; Cu -1.31 -0.61 -1.38; Cu 1.31 -0.61 -1.38; Cu 0.00 0.90 2.08; Cu 0.00 1.49 -2.08; Cu 0.00 -2.65 -0.42; Cu -2.55 0.91 2.12; Cu 2.55 0.91 2.12; Cu 0.00 -1.37 3.23; Cu 0.00 -0.60 -3.54; Cu 0.00 3.58 -0.40; Cu -2.55 1.50 -2.09; Cu 2.56 1.50 -2.08; Cu -2.54 -2.64 -0.42; Cu 2.54 -2.64 -0.42; Cu -1.27 3.02 2.06; Cu 1.27 3.02 2.06; Cu 1.27 -2.65 -2.73; Cu -1.26 -2.65 -2.73; Cu -1.26 -3.20 2.10; Cu 1.27 -3.19 2.10; Cu -3.81 -0.95 1.04; Cu 3.81 -0.95 1.04; Cu -3.81 1.45 0.07; Cu 3.81 1.45 0.07; Cu -3.80 -0.59 -1.36; Cu 3.81 -0.59 -1.36; Cu -2.54 -1.36 3.23; Cu 2.54 -1.36 3.23; Cu -1.26 0.60 4.14; Cu 1.26 0.60 4.14; Cu -2.53 -0.60 -3.53; Cu 2.54 -0.60 -3.53; Cu -1.26 3.54 -2.70; Cu 1.27 3.54 -2.70; Cu -1.26 1.47 -4.24; Cu 1.27 1.47 -4.24; Cu 0.00 -4.70 -2.07; Cu 0.00 2.68 4.41; Cu 0.01 -2.66 -4.95; Cu -3.79 0.59 4.16; Cu 3.80 0.59 4.16; Cu 0.00 -3.52 4.46; Cu 0.00 -5.29 2.11; Cu -1.27 -1.55 5.41; Cu 1.27 -1.55 5.41; Cu -2.53 2.67 4.45; Cu 2.53 2.67 4.45; Cu 0.00 4.85 3.22; Cu -1.26 -0.60 -5.71; Cu 1.27 -0.60 -5.71; Cu -3.79 1.48 -4.25; Cu 3.80 1.48 -4.25; Cu 0.00 3.53 -4.92; Cu -2.52 -2.66 -4.94; Cu 2.53 -2.66 -4.94; Cu 0.00 0.50 6.22; Cu 0.01 1.46 -6.42; Cu 0.00 5.61 -3.53; Cu -2.52 0.50 6.22; Cu 2.53 0.50 6.22; Cu -3.79 -0.60 -5.71; Cu 3.80 -0.60 -5.71; Cu -2.52 1.46 -6.42; Cu 2.53 1.46 -6.42; Cu -1.26 4.64 5.41; Cu 1.26 4.64 5.41; Cu 1.26 2.57 6.75; Cu -1.26 2.57 6.75; Cu -1.26 -2.67 -7.14; Cu 1.27 -2.67 -7.14; Cu 0.00 -1.59 7.59; Cu -1.26 -3.62 6.76; Cu 1.27 -3.62 6.76; Cu 0.01 -0.61 -7.89; Cu 0.01 -4.73 -6.43; Cu -1.26 3.52 -7.13; Cu 1.27 3.52 -7.13; Cu -2.53 -1.59 7.59; Cu 2.53 -1.59 7.59; Cu -2.52 -0.61 -7.90; Cu 2.54 -0.61 -7.90; Cu 0.00 -5.69 6.23; Cu -1.26 0.48 8.35; Cu 1.27 0.49 8.35; Cu -1.26 1.45 -8.60; Cu 1.27 1.45 -8.60; Cu 0.00 4.61 7.60; Cu -3.79 0.48 8.35; Cu 3.79 0.48 8.35; Cu 0.00 2.55 9.00; Cu -3.78 1.45 -8.60; Cu 3.80 1.45 -8.60; Cu 0.01 5.58 -7.90; Cu -2.52 2.55 9.00; Cu 2.53 2.55 9.00; Cu 0.01 -2.68 -9.33; Cu 0.00 -3.65 9.00; Cu 0.01 3.51 -9.33; Cu -1.26 -1.59 9.78; Cu 1.27 -1.59 9.78; Cu -2.52 -2.68 -9.33; Cu 2.54 -2.68 -9.33; Cu -1.25 -0.62 -10.09; Cu 1.27 -0.62 -10.09; Cu 0.01 0.47 10.51; Cu -3.78 -0.62 -10.09; Cu 3.80 -0.62 -10.09; Cu -2.52 0.47 10.51; Cu 2.53 0.47 10.51; Cu 0.01 1.44 -10.78; Cu -1.26 4.60 9.78; Cu 1.27 4.60 9.78; Cu -2.52 1.44 -10.78; Cu 2.54 1.44 -10.78; Cu -1.26 2.54 11.21; Cu 1.27 2.54 11.21; Cu 0.01 -4.76 -10.78; Cu -1.26 -3.66 11.21; Cu 1.27 -3.66 11.21; Cu -1.25 -2.69 -11.52; Cu 1.28 -2.69 -11.52; Cu 0.01 -5.72 10.51; Cu 0.01 -1.60 11.96; Cu -1.25 3.50 -11.52; Cu 1.28 3.50 -11.52; Cu 0.01 -0.64 -12.30; Cu -2.52 -1.60 11.96; Cu 2.54 -1.60 11.96; Cu -2.52 -0.64 -12.30; Cu 2.54 -0.64 -12.30; Cu -1.26 0.47 12.69; Cu 1.27 0.47 12.69; Cu 0.01 4.60 11.96; Cu -1.25 1.42 -12.94; Cu 1.28 1.42 -12.94; Cu -3.78 0.47 12.69; Cu 3.80 0.47 12.69; Cu 0.01 5.56 -12.30; Cu -3.78 1.42 -12.94; Cu 3.81 1.42 -12.94; Cu 0.01 2.53 13.40; Cu -2.52 2.53 13.40; Cu 2.54 2.53 13.40; Cu 0.01 -3.66 13.40; Cu 0.01 -2.70 -13.70; Cu 0.02 3.49 -13.70; Cu -2.51 -2.70 -13.70; Cu 2.54 -2.70 -13.70; Cu -1.25 -1.60 14.16; Cu 1.27 -1.60 14.16; Cu -1.25 -0.67 -14.54; Cu 1.28 -0.67 -14.54; Cu 0.01 0.46 14.87; Cu -1.25 4.59 14.16; Cu 1.27 4.59 14.16; Cu -3.78 -0.67 -14.54; Cu 3.81 -0.67 -14.54; Cu -2.52 0.46 14.87; Cu 2.54 0.46 14.87; Cu 0.02 1.40 -15.07; Cu -2.51 1.40 -15.07; Cu 2.54 1.40 -15.07; Cu 0.02 -4.79 -15.07; Cu -1.25 2.53 15.59; Cu 1.28 2.52 15.59; Cu 0.01 -5.73 14.87; Cu -1.25 -3.67 15.58; Cu 1.27 -3.67 15.58; Cu -1.25 -2.75 -15.89; Cu 1.28 -2.75 -15.89; Cu -1.25 3.45 -15.89; Cu 1.28 3.45 -15.89; Cu 0.01 -1.61 16.36; Cu -2.52 -1.61 16.36; Cu 2.54 -1.61 16.36; Cu 0.02 -0.79 -16.86; Cu 0.01 4.59 16.36; Cu -2.51 -0.79 -16.86; Cu 2.55 -0.79 -16.86; Cu -1.25 0.45 17.05; Cu 1.28 0.45 17.05; Cu -1.25 1.30 -17.14; Cu 1.28 1.30 -17.14; Cu -3.78 0.45 17.05; Cu 3.80 0.45 17.05; Cu -3.78 1.30 -17.14; Cu 3.81 1.30 -17.14; Cu 0.02 5.41 -16.86; Cu 0.01 2.52 17.76; Cu -2.52 2.52 17.76; Cu 2.54 2.52 17.76; Cu 0.01 -3.67 17.76; Cu 0.02 -2.95 -18.07; Cu 0.02 3.24 -18.07; Cu -2.51 -2.95 -18.07; Cu 2.54 -2.95 -18.07; Cu -1.25 -1.61 18.59; Cu 1.28 -1.61 18.59; Cu -1.25 4.58 18.59; Cu 1.28 4.58 18.59; Cu 0.01 0.97 -19.17; Cu 0.01 0.44 19.21; Cu -1.25 -1.13 -19.22; Cu 1.28 -1.13 -19.22; Cu -2.51 0.97 -19.17; Cu 2.54 0.97 -19.17; Cu -2.51 0.44 19.21; Cu 2.54 0.44 19.21; Cu -3.78 -1.13 -19.22; Cu 3.81 -1.13 -19.22; Cu 0.01 -5.22 -19.17; Cu 0.01 -5.76 19.21; Cu -1.25 2.52 19.92; Cu 1.28 2.52 19.92; Cu -1.25 -3.68 19.92; Cu 1.28 -3.68 19.92; Cu -1.25 2.83 -20.23; Cu 1.28 2.83 -20.23; Cu -1.25 -3.36 -20.23; Cu 1.28 -3.36 -20.23; Cu 0.01 -1.65 20.89; Cu -2.51 -1.65 20.89; Cu 2.54 -1.65 20.89; Cu -1.25 0.47 -21.21; Cu 1.28 0.47 -21.21; Cu 0.01 4.54 20.89; Cu -3.78 0.47 -21.21; Cu 3.81 0.47 -21.21"}, "run_times": ["relaxations with the learned potential PET-MAD, which propose the guest's sites, 3 runs (108 to 232 atoms): 87 to 543 s each on 16 vCPUs (AMD EPYC, Intel Xeon).", "r²SCAN relaxation, 3 runs (108 to 109 atoms): 95 to 179 s each on 8 vCPUs (AMD EPYC).", "r²SCAN single point, with a search for lower electronic states, in the DFT code (108 atoms): 354 s on 16 vCPUs (AMD EPYC).", "r²SCAN single point, with a search for lower electronic states, in the DFT code (109 atoms): 40 s on one H100.", "r²SCAN single point, with a search for lower electronic states, in the DFT code, 10 runs (108 to 233 atoms): 35 to 168 s each on one H200.", "PBEsol stresses of the perfect crystal, for its lattice, in the DFT code (1 atoms): 4 s on 16 vCPUs (AMD EPYC).", "PBEsol single point, with a search for lower electronic states, in the DFT code, 2 runs (108 to 109 atoms): 428 to 594 s each on 8 vCPUs (AMD EPYC).", "RPBE stresses of the perfect crystal, for its lattice, in the DFT code (1 atoms): 5 s on 16 vCPUs (AMD EPYC).", "RPBE single point, with a search for lower electronic states, in the DFT code, 2 runs (108 to 109 atoms): 426 to 596 s each on 8 vCPUs (AMD EPYC).", "r²SCAN relaxation, 7 runs (232 to 233 atoms): 412 to 659 s each on 16 vCPUs (AMD EPYC, Intel Xeon).", "r²SCAN relaxation, 8 runs (232 to 233 atoms): 19 to 35 s each on one H200.", "PBEsol single point, with a search for lower electronic states, in the DFT code, 4 runs (232 to 233 atoms): 44 to 57 s each on one H200.", "RPBE single point, with a search for lower electronic states, in the DFT code, 4 runs (232 to 233 atoms): 43 to 70 s each on one H200."]}